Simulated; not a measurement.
{"formula": "Cs2Ge4O7", "space_group": "P-3m1", "property": "band gap", "method": {"name": "HSE06, without phonons or spin–orbit coupling, but for the values that name the coupling", "program": "dft", "known_error": "In our tests on crystals other than halides to which it gave 4 to 6 eV, HSE06 missed 14 measured band gaps by 0.4 eV on average, nearly always too narrow, and 28 edges of absorption by as much, either way."}, "notes": ["HSE06's band edges were sought on its k-mesh, at points where the ground state's bands lie at or near their edges, and where its own levels pointed to a narrower gap. So a place that symmetry doesn't fix is usually taken from those bands, and is only rough.", "Coordinates of k are in the reciprocal axes of the conventional cell."], "values": {"band_gap_eV": 4.46, "gap_type": "indirect", "valence_top_at": "near k = (0.17, 0.17, 0)", "conduction_bottom_at": "K", "least_direct_gap_eV": 4.61, "least_direct_gap_at": "near k = (0.31, 0.31, 0)", "band_gap_with_spin_orbit_eV": 4.46}, "structure": {"cell": {"a": 5.615, "c": 8.933}, "sites": [["Cs", "2d", "1/3", "2/3", 0.401], ["Ge", "2c", 0, 0, 0.1937], ["Ge", "2d", "1/3", "2/3", 0.8597], ["O", "1a", 0, 0, 0], ["O", "6i", 0.1698, 0.8302, 0.7387]], "relaxed_in": "r²SCAN", "starting_structure": "a guess, made by putting other elements into another crystal's structure, and relaxing or resizing it with learned potentials"}, "ground_state": {"method": "r²SCAN", "program": "dft", "energy_above_hull_meV_per_atom": 0, "band_gap_eV": 3.74, "magnetic_order": "none"}, "notes_on_the_results": {"notes": ["Spin–orbit coupling doesn't change the gap in r²SCAN on this structure, and so is taken not to change HSE06's."]}, "run_times": {"this_property": ["HSE06 single point with band energies (13 atoms, 36 k-points, bands at 5 k-points): 21 s on 16 vCPUs (AMD EPYC).", "r²SCAN+SOC single point with band energies (13 atoms, 48 k-points, with a search for the band edges over many further k-points): 8 s on 16 vCPUs (AMD EPYC).", "Together these used 7.7 vCPU-minutes.", "Of these, the runs added for a study of the band edges with spin–orbit coupling (methods run: r²SCAN+SOC) used 2.1 vCPU-minutes.", "A calculation may also rest on runs that weren't added for it."]}}